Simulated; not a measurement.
{"material": "Fm-3m SrSe(100) on P2₁ HfZrO₄(001) [ferroelectric hafnia (100)]", "family": "junctions of semiconductors and insulators", "design": {"substrate": "HfZrO4 P2_1", "film": "SrSe", "fit": 1}, "method": "One abrupt interface between two stoichiometric slabs in vacuum, at 0 K, with the film strained to the substrate. Indices are on the axes of each space group's standard setting. Each crystal was relaxed beforehand in r²SCAN+rVV10 in VASP. The learned potential PET-MAD ranked its faces and endings, and with D3 chose the arrangement, and but for magnetic metals and some other magnets set the film's thinning and inner displacements and each slab's far face, which DFT holds as they are. r²SCAN+rVV10 in our DFT code (PAW, 480 eV, dipole correction) relaxed up to 6 Å on each side of the interface, and the same atoms of each slab alone, for up to three pairs of endings. The values are those of the pair with the highest work of separation less the cost of its two cuts, which is the potential's less what the bare slabs gain in DFT. Band edges are those of the unstrained bulk crystals in HSE06, plus any spin–orbit shift from r²SCAN in VASP, lined up by the atoms' potentials in each slab's middle, and followed to the interface along any field there.", "check_against_measurements": {"summary": "The valence offsets were compared with published measurements on 103 pairs, whatever face was measured, and the conduction offsets on 40, many of them derived from measured gaps. They were 0.91 and 0.93 eV off (root mean square). Half of the valence offsets were within 0.38 eV, but 19 missed by over 1 eV, and the worst by 3.9 eV. Sorted afterwards, those with a face that is said to be made neutral by a partly filled plane, or with a warning of a field, did no better than predicting no change, and those with a gap of over 6 eV were about 1.2 eV off. The work and the dipole are unchecked. About a fifth of the library was added after this comparison: most of its magnets, ordered alloys and semimetals, every crystal of over 24 atoms, and those with Pr, Nd or a noble gas.", "properties": {"valence offset": {"bar": "missed, with a mean error in a change of 0.92 eV, against a bar of 0.35 and 1.76 for predicting no change", "least_change_taken_as_resolved": "0.95 eV"}, "conduction offset": {"bar": "missed, with a mean error in a change of 0.70 eV, against a bar of 0.35 and 1.42 for predicting no change", "least_change_taken_as_resolved": "0.95 eV"}}}, "known_limit": "Our DFT code often warns that a k-mesh, which is shifted off Γ, lacks the crystal's symmetry. For 107 bulk crystals with that warning, the HSE06 gaps were within 0.1 eV of VASP's. Its effect on the slabs is untested.", "warnings": ["Under this face, HfZrO₄'s ordered cell has planes with unlike shares of Hf and Zr, where a random alloy's are alike. So its bare levels and the values belong to this ordering and ending, and needn't be the alloy's.", "HfZrO₄ is a small ordered cell, which stands for a crystal whose mixed atoms are usually disordered. Its gap and band edges may differ from a random one's by a few tenths of an eV.", "Nothing tests how far the two crystals would react in time, or whether this interface could be grown. Other faces, endings or oxygen contents can give very different values."], "caution": "Some of these results are doubtful; see the notes after them.", "substrate": {"formula": "HfZrO4", "space_group": "P2_1", "lattice_lengths_A": [5.039, 5.06, 5.247], "face": "(001)", "cells_in_the_ending": 1, "outer_planes_before_relaxing": "O, O at 0.5 Å, Hf at 1.0 Å, Hf at 1.4 Å (the cut goes through a plane of O₂, and leaves it partly filled, with O)", "on_the_relaxed_bare_face": "each element's outermost atom lies at a depth of 0.0 Å for O, 0.9 Å for Hf and 3.5 Å for Zr", "hse06_gap_eV": 5.72, "r2scan_rvv10_gap_without_spin_orbit_coupling_eV": 4.6, "spin_orbit_coupling_included": true, "bare_ionisation_energy_eV": 8.73, "bare_electron_affinity_eV": 3.01}, "film": {"formula": "SrSe", "space_group": "Fm-3m", "lattice_lengths_A": [6.251, 6.251, 6.251], "face": "(100)", "cells_in_the_ending": 1, "outer_planes_before_relaxing": "SrSe, SrSe at 3.1 Å", "on_the_relaxed_bare_face": "each element's outermost atom lies at a depth of 0.0 Å for Se and 0.1 Å for Sr", "note": "The lattice lengths are the unstrained crystal's, and the bare levels the strained film's.", "hse06_gap_eV": 2.94, "r2scan_rvv10_gap_without_spin_orbit_coupling_eV": 2.6, "spin_orbit_coupling_included": true, "bare_ionisation_energy_eV": 5.0, "bare_electron_affinity_eV": 2.06}, "fit": "5 cells of SrSe(100) on 4 of HfZrO₄(001), with [031] along [100], in 102.0 Å² and 252 atoms; the film is strained by +2.4% and +2.0% in the plane and −0.5% along its normal", "values": {"valence_offset_eV": 2.42, "conduction_offset_eV": -0.36, "work_of_separation_J_per_m2": 0.89, "shortest_distance_across_A": 2.43, "interface_dipole_eV": -1.31, "alignment": "straddling (type I), with the lower conduction edge in SrSe and the higher valence edge in SrSe"}, "standard_errors": {}, "definitions": {"valence_offset_eV": "The film's valence edge less the substrate's.", "conduction_offset_eV": "The film's conduction edge less the substrate's.", "work_of_separation_J_per_m2": "The energy to part the interface into two relaxed slabs, with the film still strained.", "shortest_distance_across_A": "The shortest distance between an atom of the substrate and one of the film.", "interface_dipole_eV": "How far joining raises the film's levels against the substrate's, from where a common vacuum level puts them."}, "search": ["the learned potential PET-MAD, with D3's dispersion, relaxed 32 placings of 2 pairs of endings, and has a work of separation of 0.93 J/m² for this one", "HfZrO₄ ends, before relaxing and in one cell of its face, in O, O at 0.5 Å, Hf at 1.0 Å, Hf at 1.4 Å (the cut goes through a plane of O₂, and leaves it partly filled, with O)", "SrSe ends, before relaxing and in one cell of its face, in SrSe, SrSe at 3.1 Å", "HfZrO₄'s indices are on its ordered cell's axes, and its (001) is the (100) face of its parent ferroelectric hafnia"], "other_endings": ["in the same DFT with HfZrO₄ ending in O, O at 0.5 Å, Zr at 1.1 Å, Zr at 1.4 Å (the cut goes through a plane of O₂, and leaves it partly filled, with O), which ranks 0.04 J/m² behind: valence offset +2.28 eV, conduction offset −0.50 eV, dipole −1.29 eV and work of separation 0.85 J/m², with a bare ionisation energy of 8.58 eV for HfZrO₄ and Sr–O nearest across (its joined cell's furthest atom, of O, moved 2.09 Å; less sure, for a rearranged joined cell)"], "bonding": "shortest distance across 2.43 Å (Sr–O, the film's atom first); contacts within 1.17 times their covalent radii and 0.7 Å of both atoms' shortest: Sr–O 7.8 per nm² at 2.43–2.88 Å, Se–Hf 2.0 per nm² at 2.57–2.76 Å", "structure": {"cell_A": [[10.079, 0.0, 0.0], [0.0, 10.121, 0.0], [0.0, 0.0, 51.84]], "symbols": "O O Zr Zr O O O O Hf Hf O O O O Zr Zr O O O O Hf Hf O O O O Zr Zr O O O O Hf Hf O O O O Zr Zr O O O O Hf Hf O O O O Zr Zr O O O O Hf Hf O O O O Zr Zr O O O O Hf Hf O O O O Zr Zr O O O O Hf Hf O O O O Zr Zr O O O O Hf Hf O O O O Zr Zr O O O O Hf Hf O O O O Zr Zr O O O O Hf Hf O O O O Zr Zr O O O O Hf Hf O O O O Zr Zr O O O O Hf Hf O O O O Zr Zr O O O O Hf Hf O O O O Zr Zr O O O O Hf Hf O O O O Zr Zr O O O O Hf Hf O O O O Zr Zr O O O O Hf Hf O O Sr Se Sr Se Sr Se Sr Se Sr Se Sr Se Sr Se Sr Se Sr Se Sr Se Sr Se Sr Se Sr Se Sr Se Sr Se Sr Se Sr Se Sr Se Sr Se Sr Se Sr Se Sr Se Sr Se Sr Se Sr Se Sr Se Sr Se Sr Se Sr Se Sr Se", "substrate_atoms": 192, "positions_from_the_learned_potential_A": [[10.05, 1.25, 6.75], [2.55, 3.94, 6.92], [3.82, 2.53, 7.71], [1.22, 5.11, 7.86], [2.29, 1.61, 8.56], [4.96, 3.79, 8.83], [4.92, 1.27, 9.35], [2.31, 4.19, 9.68], [1.2, 2.53, 10.28], [3.86, 5.08, 10.6], [2.83, 1.75, 11.18], [0.19, 3.79, 11.59], [0.18, 1.27, 11.9], [2.89, 4.36, 12.39], [3.86, 2.51, 12.92], [1.18, 5.04, 13.25], [2.14, 1.83, 13.78], [4.84, 3.78, 14.32], [4.83, 1.25, 14.49], [2.17, 4.34, 15.02], [1.16, 2.52, 15.54], [3.87, 5.05, 15.88], [2.86, 1.8, 16.4], [0.2, 3.78, 16.92], [0.19, 1.25, 17.09], [2.9, 4.36, 17.64], [3.86, 2.51, 18.17], [1.18, 5.04, 18.5], [2.14, 1.83, 19.03], [4.84, 3.78, 19.57], [4.83, 1.25, 19.74], [2.17, 4.34, 20.27], [1.16, 2.52, 20.79], [3.87, 5.05, 21.12], [2.86, 1.8, 21.64], [0.16, 3.75, 22.21], [0.19, 1.23, 22.37], [2.77, 4.24, 22.84], [3.81, 2.53, 23.39], [1.13, 4.94, 23.82], [2.22, 1.56, 24.34], [4.82, 3.95, 24.58], [4.8, 1.39, 25.15], [2.17, 3.98, 25.5], [1.17, 2.26, 26.0], [3.64, 5.23, 25.99], [2.56, 1.24, 27.06], [10.05, 1.72, 27.5], [10.05, 6.31, 6.75], [2.55, 9.0, 6.92], [3.82, 7.59, 7.71], [1.22, 0.05, 7.86], [2.29, 6.67, 8.56], [4.96, 8.85, 8.83], [4.92, 6.33, 9.35], [2.31, 9.25, 9.68], [1.2, 7.59, 10.28], [3.86, 0.02, 10.6], [2.83, 6.81, 11.18], [0.19, 8.85, 11.59], [0.18, 6.33, 11.9], [2.89, 9.42, 12.39], [3.86, 7.57, 12.92], [1.18, 10.1, 13.25], [2.14, 6.89, 13.78], [4.84, 8.84, 14.32], [4.83, 6.31, 14.49], [2.17, 9.4, 15.02], [1.16, 7.58, 15.54], [3.87, 10.11, 15.88], [2.86, 6.87, 16.4], [0.2, 8.84, 16.92], [0.19, 6.31, 17.09], [2.9, 9.42, 17.64], [3.86, 7.57, 18.17], [1.18, 10.1, 18.5], [2.14, 6.89, 19.03], [4.84, 8.84, 19.57], [4.83, 6.31, 19.74], [2.17, 9.4, 20.27], [1.16, 7.58, 20.79], [3.87, 10.11, 21.12], [2.86, 6.87, 21.64], [0.17, 8.84, 22.1], [0.21, 6.29, 22.46], [2.85, 9.33, 22.86], [3.87, 7.63, 23.45], [1.13, 10.02, 23.68], [2.47, 6.46, 24.43], [5.0, 8.96, 24.7], [5.01, 6.49, 25.17], [2.41, 9.03, 25.49], [1.14, 7.71, 26.28], [3.86, 10.1, 26.26], [2.49, 6.36, 27.15], [9.9, 8.85, 27.27], [5.01, 1.25, 6.75], [7.59, 3.94, 6.92], [8.86, 2.53, 7.71], [6.26, 5.11, 7.86], [7.33, 1.61, 8.56], [10.0, 3.79, 8.83], [9.96, 1.27, 9.35], [7.35, 4.19, 9.68], [6.24, 2.53, 10.28], [8.9, 5.08, 10.6], [7.87, 1.75, 11.18], [5.23, 3.79, 11.59], [5.22, 1.27, 11.9], [7.93, 4.36, 12.39], [8.9, 2.51, 12.92], [6.21, 5.04, 13.25], [7.18, 1.83, 13.78], [9.88, 3.78, 14.32], [9.87, 1.25, 14.49], [7.21, 4.34, 15.02], [6.2, 2.52, 15.54], [8.91, 5.05, 15.88], [7.9, 1.8, 16.4], [5.24, 3.78, 16.92], [5.23, 1.25, 17.09], [7.93, 4.36, 17.64], [8.9, 2.51, 18.17], [6.22, 5.04, 18.5], [7.18, 1.83, 19.03], [9.88, 3.78, 19.57], [9.87, 1.25, 19.74], [7.21, 4.34, 20.27], [6.2, 2.52, 20.79], [8.91, 5.05, 21.12], [7.9, 1.8, 21.64], [5.23, 3.81, 22.12], [5.21, 1.28, 22.41], [7.94, 4.36, 22.93], [8.88, 2.47, 23.46], [6.27, 5.14, 23.71], [7.15, 1.93, 24.36], [9.82, 3.69, 24.94], [9.79, 1.06, 25.02], [7.15, 4.41, 25.59], [5.96, 2.85, 26.06], [8.78, 5.18, 26.39], [7.22, 1.9, 27.22], [4.75, 4.06, 27.19], [5.01, 6.31, 6.75], [7.59, 9.0, 6.92], [8.86, 7.59, 7.71], [6.26, 0.05, 7.86], [7.33, 6.67, 8.56], [10.0, 8.85, 8.83], [9.96, 6.33, 9.35], [7.35, 9.25, 9.68], [6.24, 7.59, 10.28], [8.9, 0.02, 10.6], [7.87, 6.81, 11.18], [5.23, 8.85, 11.59], [5.22, 6.33, 11.9], [7.93, 9.42, 12.39], [8.9, 7.57, 12.92], [6.21, 10.1, 13.25], [7.18, 6.89, 13.78], [9.88, 8.84, 14.32], [9.87, 6.31, 14.49], [7.21, 9.4, 15.02], [6.2, 7.58, 15.54], [8.91, 10.11, 15.88], [7.9, 6.87, 16.4], [5.24, 8.84, 16.92], [5.23, 6.31, 17.09], [7.93, 9.42, 17.64], [8.9, 7.57, 18.17], [6.22, 10.1, 18.5], [7.18, 6.89, 19.03], [9.88, 8.84, 19.57], [9.87, 6.31, 19.74], [7.21, 9.4, 20.27], [6.2, 7.58, 20.79], [8.91, 10.11, 21.12], [7.9, 6.87, 21.64], [5.25, 8.87, 22.15], [5.22, 6.36, 22.41], [7.96, 9.43, 22.94], [8.92, 7.6, 23.4], [6.31, 0.11, 23.76], [7.34, 6.88, 24.38], [0.13, 8.56, 24.62], [10.08, 6.21, 25.32], [7.36, 9.49, 25.64], [6.36, 7.81, 26.11], [8.69, 0.41, 26.88], [7.83, 6.78, 27.06], [5.06, 8.91, 27.31], [0.02, 4.16, 45.01], [1.02, 1.12, 45.09], [1.03, 1.12, 42.0], [0.01, 4.16, 41.97], [0.01, 4.16, 38.88], [1.02, 1.12, 38.88], [1.02, 1.12, 35.77], [0.01, 4.16, 35.77], [0.01, 4.18, 32.66], [1.0, 1.18, 32.64], [1.29, 0.94, 29.35], [9.87, 4.53, 28.68], [2.03, 8.21, 45.01], [3.04, 5.17, 45.09], [3.05, 5.17, 42.0], [2.03, 8.21, 41.97], [2.03, 8.21, 38.88], [3.04, 5.17, 38.88], [3.04, 5.17, 35.77], [2.03, 8.21, 35.77], [2.01, 8.2, 32.64], [2.98, 5.15, 32.65], [3.16, 5.23, 29.41], [2.06, 8.18, 29.65], [6.06, 6.18, 45.01], [7.07, 3.15, 45.09], [7.08, 3.14, 42.0], [6.06, 6.18, 41.97], [6.06, 6.18, 38.88], [7.07, 3.15, 38.88], [7.07, 3.15, 35.77], [6.06, 6.18, 35.77], [6.06, 6.17, 32.65], [7.13, 3.15, 32.66], [6.91, 3.09, 29.48], [6.03, 6.19, 29.67], [8.08, 0.11, 45.01], [9.09, 7.2, 45.09], [9.09, 7.19, 42.0], [8.08, 0.11, 41.97], [8.08, 0.11, 38.88], [9.08, 7.19, 38.88], [9.08, 7.19, 35.77], [8.08, 0.11, 35.77], [8.11, 0.11, 32.64], [9.09, 7.17, 32.65], [8.97, 7.42, 29.34], [8.03, 0.11, 29.61], [4.05, 2.13, 45.01], [5.05, 9.22, 45.09], [5.06, 9.22, 42.0], [4.05, 2.13, 41.97], [4.04, 2.13, 38.88], [5.05, 9.22, 38.88], [5.05, 9.22, 35.77], [4.04, 2.13, 35.77], [4.04, 2.13, 32.68], [5.07, 9.21, 32.79], [5.04, 9.13, 29.74], [4.11, 2.03, 29.75]], "relaxed_positions_A": [[10.05, 1.25, 6.75], [2.55, 3.94, 6.92], [3.82, 2.53, 7.71], [1.22, 5.11, 7.86], [2.29, 1.61, 8.56], [4.96, 3.79, 8.83], [4.92, 1.27, 9.35], [2.31, 4.19, 9.68], [1.2, 2.53, 10.28], [3.86, 5.08, 10.6], [2.83, 1.75, 11.18], [0.19, 3.79, 11.59], [0.18, 1.27, 11.9], [2.89, 4.36, 12.39], [3.86, 2.51, 12.92], [1.18, 5.04, 13.25], [2.14, 1.83, 13.78], [4.84, 3.78, 14.32], [4.83, 1.25, 14.49], [2.17, 4.34, 15.02], [1.16, 2.52, 15.54], [3.87, 5.05, 15.88], [2.86, 1.8, 16.4], [0.2, 3.78, 16.92], [0.19, 1.25, 17.09], [2.9, 4.36, 17.64], [3.86, 2.51, 18.17], [1.18, 5.04, 18.5], [2.14, 1.83, 19.03], [4.84, 3.78, 19.57], [4.83, 1.25, 19.74], [2.17, 4.34, 20.27], [1.16, 2.52, 20.79], [3.87, 5.05, 21.12], [2.86, 1.8, 21.64], [0.17, 3.75, 22.19], [0.2, 1.24, 22.35], [2.79, 4.24, 22.81], [3.82, 2.54, 23.4], [1.14, 4.95, 23.81], [2.22, 1.58, 24.33], [4.83, 3.96, 24.56], [4.81, 1.4, 25.17], [2.18, 3.98, 25.46], [1.16, 2.28, 26.01], [3.63, 5.26, 25.97], [2.54, 1.23, 27.04], [10.05, 1.72, 27.5], [10.05, 6.31, 6.75], [2.55, 9.0, 6.92], [3.82, 7.59, 7.71], [1.22, 0.05, 7.86], [2.29, 6.67, 8.56], [4.96, 8.85, 8.83], [4.92, 6.33, 9.35], [2.31, 9.25, 9.68], [1.2, 7.59, 10.28], [3.86, 0.02, 10.6], [2.83, 6.81, 11.18], [0.19, 8.85, 11.59], [0.18, 6.33, 11.9], [2.89, 9.42, 12.39], [3.86, 7.57, 12.92], [1.18, 10.1, 13.25], [2.14, 6.89, 13.78], [4.84, 8.84, 14.32], [4.83, 6.31, 14.49], [2.17, 9.4, 15.02], [1.16, 7.58, 15.54], [3.87, 10.11, 15.88], [2.86, 6.87, 16.4], [0.2, 8.84, 16.92], [0.19, 6.31, 17.09], [2.9, 9.42, 17.64], [3.86, 7.57, 18.17], [1.18, 10.1, 18.5], [2.14, 6.89, 19.03], [4.84, 8.84, 19.57], [4.83, 6.31, 19.74], [2.17, 9.4, 20.27], [1.16, 7.58, 20.79], [3.87, 10.11, 21.12], [2.86, 6.87, 21.64], [0.18, 8.84, 22.09], [0.21, 6.29, 22.43], [2.86, 9.35, 22.85], [3.88, 7.65, 23.46], [1.14, 10.04, 23.69], [2.49, 6.45, 24.39], [5.02, 8.99, 24.69], [5.02, 6.52, 25.16], [2.44, 9.0, 25.46], [1.14, 7.72, 26.28], [3.87, 10.09, 26.26], [2.49, 6.38, 27.11], [9.92, 8.87, 27.26], [5.01, 1.25, 6.75], [7.59, 3.94, 6.92], [8.86, 2.53, 7.71], [6.26, 5.11, 7.86], [7.33, 1.61, 8.56], [10.0, 3.79, 8.83], [9.96, 1.27, 9.35], [7.35, 4.19, 9.68], [6.24, 2.53, 10.28], [8.9, 5.08, 10.6], [7.87, 1.75, 11.18], [5.23, 3.79, 11.59], [5.22, 1.27, 11.9], [7.93, 4.36, 12.39], [8.9, 2.51, 12.92], [6.21, 5.04, 13.25], [7.18, 1.83, 13.78], [9.88, 3.78, 14.32], [9.87, 1.25, 14.49], [7.21, 4.34, 15.02], [6.2, 2.52, 15.54], [8.91, 5.05, 15.88], [7.9, 1.8, 16.4], [5.24, 3.78, 16.92], [5.23, 1.25, 17.09], [7.93, 4.36, 17.64], [8.9, 2.51, 18.17], [6.22, 5.04, 18.5], [7.18, 1.83, 19.03], [9.88, 3.78, 19.57], [9.87, 1.25, 19.74], [7.21, 4.34, 20.27], [6.2, 2.52, 20.79], [8.91, 5.05, 21.12], [7.9, 1.8, 21.64], [5.24, 3.81, 22.11], [5.21, 1.28, 22.41], [7.95, 4.37, 22.92], [8.89, 2.48, 23.47], [6.28, 5.15, 23.71], [7.15, 1.97, 24.34], [9.81, 3.72, 24.91], [9.81, 1.09, 25.01], [7.14, 4.43, 25.59], [5.94, 2.88, 26.1], [8.77, 5.22, 26.35], [7.22, 1.93, 27.21], [4.72, 4.1, 27.18], [5.01, 6.31, 6.75], [7.59, 9.0, 6.92], [8.86, 7.59, 7.71], [6.26, 0.05, 7.86], [7.33, 6.67, 8.56], [10.0, 8.85, 8.83], [9.96, 6.33, 9.35], [7.35, 9.25, 9.68], [6.24, 7.59, 10.28], [8.9, 0.02, 10.6], [7.87, 6.81, 11.18], [5.23, 8.85, 11.59], [5.22, 6.33, 11.9], [7.93, 9.42, 12.39], [8.9, 7.57, 12.92], [6.21, 10.1, 13.25], [7.18, 6.89, 13.78], [9.88, 8.84, 14.32], [9.87, 6.31, 14.49], [7.21, 9.4, 15.02], [6.2, 7.58, 15.54], [8.91, 10.11, 15.88], [7.9, 6.87, 16.4], [5.24, 8.84, 16.92], [5.23, 6.31, 17.09], [7.93, 9.42, 17.64], [8.9, 7.57, 18.17], [6.22, 10.1, 18.5], [7.18, 6.89, 19.03], [9.88, 8.84, 19.57], [9.87, 6.31, 19.74], [7.21, 9.4, 20.27], [6.2, 7.58, 20.79], [8.91, 10.11, 21.12], [7.9, 6.87, 21.64], [5.26, 8.87, 22.12], [5.22, 6.36, 22.4], [7.98, 9.45, 22.93], [8.96, 7.6, 23.42], [6.34, 0.14, 23.78], [7.35, 6.9, 24.37], [0.14, 8.6, 24.62], [10.08, 6.25, 25.26], [7.38, 9.52, 25.63], [6.37, 7.83, 26.11], [8.69, 0.42, 26.93], [7.86, 6.83, 27.03], [5.09, 8.91, 27.3], [0.07, 4.15, 45.0], [1.07, 1.11, 45.08], [1.08, 1.11, 41.99], [0.07, 4.15, 41.96], [0.06, 4.15, 38.87], [1.07, 1.11, 38.87], [1.07, 1.11, 35.76], [0.06, 4.15, 35.76], [0.06, 4.17, 32.72], [1.04, 1.17, 32.58], [1.33, 0.93, 29.36], [9.96, 4.56, 28.53], [2.08, 8.2, 45.0], [3.09, 5.16, 45.08], [3.1, 5.16, 41.99], [2.08, 8.19, 41.96], [2.08, 8.19, 38.87], [3.09, 5.16, 38.87], [3.09, 5.16, 35.76], [2.08, 8.19, 35.76], [2.06, 8.19, 32.64], [3.03, 5.14, 32.59], [3.24, 5.21, 29.39], [2.11, 8.18, 29.61], [6.11, 6.17, 45.0], [7.12, 3.14, 45.08], [7.13, 3.13, 41.99], [6.11, 6.17, 41.96], [6.11, 6.17, 38.87], [7.12, 3.13, 38.87], [7.12, 3.13, 35.76], [6.11, 6.17, 35.76], [6.11, 6.16, 32.66], [7.19, 3.13, 32.63], [7.0, 3.09, 29.52], [6.1, 6.17, 29.66], [8.13, 0.1, 45.0], [9.14, 7.18, 45.08], [9.14, 7.18, 41.99], [8.13, 0.1, 41.96], [8.13, 0.1, 38.87], [9.14, 7.18, 38.87], [9.14, 7.18, 35.76], [8.13, 0.1, 35.76], [8.15, 0.09, 32.68], [9.14, 7.16, 32.6], [9.02, 7.41, 29.37], [8.06, 0.1, 29.59], [4.1, 2.12, 45.0], [5.11, 9.21, 45.08], [5.11, 9.2, 41.99], [4.1, 2.12, 41.96], [4.1, 2.12, 38.87], [5.1, 9.21, 38.87], [5.1, 9.21, 35.76], [4.1, 2.12, 35.76], [4.09, 2.12, 32.67], [5.12, 9.19, 32.76], [5.08, 9.11, 29.74], [4.18, 2.01, 29.68]], "largest_force_eV_per_A": 0.047}, "notes_on_the_results": {"warnings": ["HfZrO₄'s bare levels, and so the dipole, are those of its partly filled plane, and may be far from a real surface's. So may the line-up, where the crystals hardly bond.", "The joined cell has rearranged, moving an atom of O in HfZrO₄ by 2.1 Å, and another search could end elsewhere."]}, "run_times": ["structure search with the learned potential PET-MAD and D3 (252 atoms): 821 s on 16 vCPUs (AMD EPYC).", "r²SCAN+rVV10 potentials and edges of a bulk crystal in our DFT code, 2 runs (2 to 12 atoms): 7 to 9 s each on 16 vCPUs (AMD EPYC, Intel Xeon).", "HSE06 band edges of a bulk crystal in our DFT code, 2 runs (2 to 12 atoms): 6 to 15 s each on 16 vCPUs (AMD EPYC, Intel Xeon).", "r²SCAN+rVV10 relaxation of a slab in our DFT code, 5 runs (60 to 252 atoms): 67 to 2,995 s each on 16 vCPUs (Intel Xeon).", "r²SCAN+rVV10 single point of a slab in our DFT code, 5 runs (60 to 252 atoms): 28 to 468 s each on 16 vCPUs (Intel Xeon)."]}